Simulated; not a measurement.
{"material": "P2₁2₁2 Pd₇Se₄(100) on I-42m Ag₂ZnSnS₄(103)", "family": "metals on semiconductors and insulators", "design": {"substrate": "Ag2ZnSnS4", "film": "Pd7Se4", "fit": 1}, "method": "One abrupt interface between two stoichiometric slabs in vacuum, at 0 K, with the film strained to the substrate. Indices are on the axes of each space group's standard setting. Each crystal was relaxed beforehand in r²SCAN+rVV10 in VASP. The learned potential PET-MAD ranked its faces and endings, and with D3 chose the arrangement, and but for magnetic metals and some other magnets set the film's thinning and inner displacements and each slab's far face, which DFT holds as they are. r²SCAN+rVV10 in our DFT code (PAW, 480 eV, dipole correction) relaxed up to 6 Å on each side of the interface, and the same atoms of each slab alone, for up to three pairs of endings. The values are those of the pair with the highest work of separation less the cost of its two cuts, which is the potential's less what the bare slabs gain in DFT. That pair's bare film is then compared, by its shape, with a table, made once beforehand, of the substrates that this library's calculations relaxed for the same cut of its face. Here the most like of them lies clearly above the lowest in a cell that tiles this one, of those with no more paired anions. So the film is also started from that lowest slab, strained to fit, and relaxed and run in the same way as the search's. It ends 0.13 J/m² lower, so the work of separation, the film's bare levels and the dipole are that film's. Band edges are those of the unstrained bulk crystals in HSE06, plus any spin–orbit shift, lined up by the atoms' potentials in each slab's middle, and followed to the interface along any field there. The spin–orbit shifts of Ag₂ZnSnS₄ are from r²SCAN in VASP.", "check_against_measurements": {"summary": "The barriers were compared with published measurements on 249 pairs, whatever face was measured and with a pair's two barriers related by its measured gap, and were 0.45 eV off for electrons and 0.53 for holes (root mean square), with the largest misses on wide gaps. Their differences between two substrates under one metal beat predicting none, though for electrons only narrowly without the gaps of over 5 eV, but those between two metals on one substrate didn't: they were 0.44 eV off against 0.38, though 70% of those measured at 0.2 eV or more had the right sign. The works were compared with those of 62 pairs, mostly from liquid drops on ceramics or glass and then raised by 28% (the median by which the solid metals' calculated surface energies exceed their liquids' measured surface tensions), and were 0.76 J/m² too high on average, most of all on nitrides, SiC and diamond, and their differences were worse than predicting none (1.04 against 0.54 J/m²). The dipole is unchecked. Where two metals' barriers were calculated to differ by 0.65 eV or more, the measured difference was typically a third of that, so a ranking of metals is the calculation's, and may not hold in real contacts. The 25 electron barriers that were calculated at 0.6 eV or less, with 1.5 eV or more for holes, were 0.5 eV too low on average. About a fifth of the library was added after this comparison: most of its magnets, ordered alloys and semimetals, every crystal of over 24 atoms, and those with Pr, Nd or a noble gas. Eleven electron barriers with those metals, seven of them Cr's, were then 0.77 eV off, or 0.43 without Cr on BN, which was 2.2 eV too low. Three more were stopped unfinished.", "properties": {"electron barrier": {"bar": "missed, with an error in a change of substrate of 0.63 eV, against a bar of 0.40 and 1.31 for predicting no change", "least_change_taken_as_resolved": "0.65 eV"}, "hole barrier": {"bar": "missed, with an error in a change of substrate of 0.80 eV, against a bar of 0.40 and 1.71 for predicting no change", "least_change_taken_as_resolved": "0.8 eV"}}, "failed": {"a barrier's change between two metals on one substrate": "an error of 0.44 eV, against a bar of 0.40 and 0.38 for predicting no change", "work of separation": "an error in a change of 1.04 J/m², against a bar of 0.45 and 0.54 for predicting no change"}}, "known_limit": "Against measurements of liquid metals on crystals with a gap, this method's works of separation did worse than predicting no change. They are those of ideal, clean faces, and can be many times the measured ones, above all on diamond, SiC and nitrides. Our DFT code often warns that a k-mesh, which is shifted off Γ, lacks the crystal's symmetry. For 107 bulk crystals with that warning, the HSE06 gaps were within 0.1 eV of VASP's. Its effect on the slabs is untested.", "warnings": ["Nothing tests how far the two crystals would react in time, or whether this interface could be grown. Other faces, endings or oxygen contents can give very different values."], "caution": "Some of these results are doubtful; see the notes after them.", "substrate": {"formula": "Ag2ZnSnS4", "space_group": "I-42m", "lattice_lengths_A": [5.451, 5.451, 12.152], "face": "(103)", "cells_in_the_ending": 1, "outer_planes_before_relaxing": "SnS, S at 0.6 Å, Ag at 1.1 Å, S at 1.6 Å", "on_the_relaxed_bare_face": "each element's outermost atom lies at a depth of 0.0 Å for S, 0.9 Å for Sn, 1.6 Å for Ag and 1.8 Å for Zn", "hse06_gap_eV": 1.32, "r2scan_rvv10_gap_without_spin_orbit_coupling_eV": 0.64, "spin_orbit_coupling_included": true, "bare_ionisation_energy_eV": 6.16, "bare_electron_affinity_eV": 4.83}, "film": {"formula": "Pd7Se4", "space_group": "P2_12_12", "lattice_lengths_A": [6.988, 10.298, 5.315], "face": "(100)", "cells_in_the_ending": 1, "outer_planes_before_relaxing": "Pd, PdSe at 0.9 Å, Pd₂ at 1.4 Å, PdSe₂ at 2.2 Å", "on_the_relaxed_bare_face": "each element's outermost atom lies at a depth of 0.0 Å for Se and 0.6 Å for Pd", "note": "The lattice lengths are the unstrained crystal's, and the bare levels the strained film's.", "bare_work_function_eV": 5.2}, "fit": "2 cells of Pd₇Se₄(100) on 2 of Ag₂ZnSnS₄(103), in 111.0 Å² and 200 atoms; the film is strained by +2.5% and −1.1% in the plane and −1.5% along its normal", "values": {"electron_barrier_eV": 0.49, "hole_barrier_eV": 0.84, "work_of_separation_J_per_m2": 1.37, "shortest_distance_across_A": 2.39, "interface_dipole_eV": -0.12}, "standard_errors": {}, "definitions": {"electron_barrier_eV": "The substrate's conduction edge less the Fermi level.", "hole_barrier_eV": "The Fermi level less the substrate's valence edge.", "work_of_separation_J_per_m2": "The energy to part the interface into two relaxed slabs, with the film still strained.", "shortest_distance_across_A": "The shortest distance between an atom of the substrate and one of the film.", "interface_dipole_eV": "How far joining raises the film's levels against the substrate's, from where a common vacuum level puts them."}, "search": ["the learned potential PET-MAD, with D3's dispersion, relaxed 120 placings of 6 pairs of endings, and has a work of separation of 1.48 J/m² for this one, against its own bare slabs", "Ag₂ZnSnS₄ ends, before relaxing and in one cell of its face, in SnS, S at 0.6 Å, Ag at 1.1 Å, S at 1.6 Å", "Pd₇Se₄ ends, before relaxing and in one cell of its face, in Pd, PdSe at 0.9 Å, Pd₂ at 1.4 Å, PdSe₂ at 2.2 Å", "Pd₇Se₄ is chiral, and the search may have laid it in either hand"], "other_endings": ["with Ag₂ZnSnS₄ ending in Ag, S at 0.5 Å, Zn at 0.8 Å, S at 1.1 Å, the search's own cells rank 0.21 J/m² behind in the same DFT, and that pair was taken no further", "with Pd₇Se₄ ending in PdSe, Pd₂ at 0.6 Å, PdSe₂ at 1.3 Å, Pd₂ at 2.1 Å, the search's own cells rank 0.24 J/m² behind in the same DFT, and that pair was taken no further"], "bonding": "shortest distance across 2.39 Å (Pd–S, the film's atom first); contacts within 1.17 times their covalent radii and 0.7 Å of both atoms' shortest: Pd–S 9.0 per nm² at 2.39–2.59 Å, Pd–Sn 4.5 per nm² at 2.54–2.95 Å, Se–Ag 1.8 per nm² at 2.57–2.88 Å, Pd–Zn 0.9 per nm² at 2.90 Å, Pd–Ag 0.9 per nm² at 2.93 Å", "structure": {"cell_A": [[5.451, 0.0, 0.0], [0.0, 20.373, 0.0], [0.0, 0.0, 50.4]], "symbols": "Ag S Zn S Ag S Sn S Ag S Zn S Ag S Sn S Ag S Zn S Ag S Sn S Ag S Zn S Ag S Sn S Ag S Zn S Ag S Sn S Ag S Zn S Ag S Sn S Ag S Zn S Ag S Sn S Ag S Zn S Ag S Sn S Ag S Zn S Ag S Sn S Ag S Zn S Ag S Sn S Ag S Zn S Ag S Sn S Ag S Zn S Ag S Sn S Ag S Zn S Ag S Sn S Ag S Zn S Ag S Sn S Se Pd Pd Pd Se Se Pd Pd Se Pd Pd Se Pd Pd Pd Se Se Pd Pd Se Pd Pd Se Pd Pd Pd Se Se Pd Pd Se Pd Pd Se Pd Pd Pd Se Se Pd Pd Se Pd Pd Se Pd Pd Pd Se Se Pd Pd Se Pd Pd Se Pd Pd Pd Se Se Pd Pd Se Pd Pd Se Pd Pd Pd Se Se Pd Pd Se Pd Pd Se Pd Pd Pd Se Se Pd Pd Se Pd Pd", "substrate_atoms": 112, "positions_from_the_learned_potential_A": [[2.62, 3.3, 7.98], [1.03, 1.69, 7.38], [4.95, 10.04, 8.22], [4.1, 8.09, 7.7], [0.08, 6.88, 9.11], [4.27, 4.33, 9.26], [5.35, 2.15, 9.49], [4.02, 0.12, 9.71], [3.09, 8.37, 9.98], [1.57, 6.3, 10.88], [2.74, 4.3, 11.08], [1.41, 2.41, 11.39], [2.74, 0.29, 11.88], [4.05, 8.45, 12.42], [0.0, 6.5, 12.71], [4.05, 4.54, 13.0], [0.0, 2.5, 13.53], [4.12, 0.4, 14.01], [2.73, 8.68, 14.34], [1.4, 6.78, 14.67], [2.73, 4.69, 15.15], [1.33, 2.64, 15.67], [2.73, 0.69, 15.96], [4.05, 8.92, 16.25], [0.0, 6.87, 16.78], [4.12, 4.77, 17.26], [0.0, 2.87, 17.59], [4.12, 0.97, 17.92], [2.73, 9.06, 18.4], [1.33, 7.02, 18.93], [2.73, 5.06, 19.22], [1.33, 3.11, 19.5], [2.73, 1.06, 20.03], [4.12, 9.15, 20.51], [0.0, 7.25, 20.84], [4.12, 5.35, 21.17], [0.0, 3.25, 21.65], [4.05, 1.2, 22.18], [2.73, 9.44, 22.47], [1.33, 7.48, 22.76], [2.73, 5.44, 23.28], [1.4, 3.34, 23.76], [2.72, 1.38, 24.11], [4.06, 9.79, 24.44], [5.08, 7.51, 24.6], [3.93, 5.51, 25.48], [5.4, 3.59, 25.7], [4.1, 1.55, 26.07], [2.61, 9.84, 26.58], [1.2, 7.8, 26.62], [2.47, 5.96, 27.21], [1.04, 4.22, 27.79], [2.45, 2.04, 27.87], [4.1, 10.23, 28.52], [0.02, 8.23, 28.71], [3.37, 6.78, 29.36], [5.34, 13.48, 7.98], [3.76, 11.87, 7.38], [2.23, 20.23, 8.22], [1.38, 18.28, 7.7], [2.81, 17.07, 9.11], [1.55, 14.52, 9.26], [2.62, 12.34, 9.49], [1.3, 10.3, 9.71], [0.37, 18.55, 9.98], [4.29, 16.49, 10.88], [0.02, 14.49, 11.08], [4.13, 12.59, 11.39], [0.01, 10.48, 11.88], [1.33, 18.64, 12.42], [2.73, 16.68, 12.71], [1.33, 14.73, 13.0], [2.73, 12.68, 13.53], [1.4, 10.59, 14.01], [0.0, 18.87, 14.34], [4.12, 16.97, 14.67], [0.0, 14.87, 15.15], [4.05, 12.83, 15.67], [0.0, 10.87, 15.96], [1.33, 19.1, 16.25], [2.73, 17.06, 16.78], [1.4, 14.96, 17.26], [2.73, 13.06, 17.59], [1.4, 11.16, 17.92], [0.0, 19.25, 18.4], [4.05, 17.2, 18.93], [0.0, 15.25, 19.22], [4.05, 13.29, 19.5], [0.0, 11.25, 20.03], [1.4, 19.34, 20.51], [2.73, 17.43, 20.84], [1.4, 15.53, 21.17], [2.73, 13.44, 21.65], [1.33, 11.39, 22.18], [0.0, 19.62, 22.47], [4.05, 17.67, 22.76], [0.0, 15.62, 23.28], [4.12, 13.52, 23.76], [0.0, 11.64, 24.08], [1.3, 19.96, 24.52], [2.87, 18.08, 25.04], [1.56, 15.85, 25.22], [2.74, 13.81, 25.7], [1.27, 11.93, 26.04], [0.39, 20.18, 27.15], [4.42, 18.0, 26.99], [0.12, 16.03, 26.96], [4.22, 14.21, 27.59], [0.16, 12.21, 28.37], [2.22, 19.98, 28.91], [3.38, 17.57, 29.19], [1.3, 16.07, 28.97], [3.46, 7.3, 43.02], [1.75, 5.7, 42.45], [5.4, 1.54, 42.1], [3.41, 9.46, 41.87], [0.84, 9.47, 42.04], [5.34, 4.07, 42.23], [5.24, 7.24, 41.4], [1.83, 3.13, 41.08], [3.49, 1.48, 40.6], [3.69, 5.13, 40.7], [1.67, 0.01, 39.8], [1.66, 6.49, 39.86], [3.46, 8.02, 39.41], [5.4, 2.05, 39.12], [1.73, 4.35, 38.55], [4.52, 4.33, 38.54], [5.29, 9.3, 38.49], [5.41, 6.62, 37.97], [3.53, 0.56, 37.69], [1.67, 2.09, 37.35], [1.83, 8.57, 37.26], [3.49, 3.47, 36.42], [3.64, 7.18, 36.33], [1.78, 5.65, 35.99], [5.35, 1.52, 35.71], [3.63, 9.43, 35.15], [0.85, 9.44, 35.13], [5.33, 4.42, 35.09], [5.39, 7.14, 34.57], [1.69, 3.03, 34.32], [3.53, 1.49, 34.03], [3.4, 5.3, 33.78], [1.75, 0.15, 32.98], [1.56, 6.67, 32.8], [3.62, 8.08, 32.62], [5.16, 2.01, 32.27], [1.41, 4.34, 31.96], [4.2, 4.28, 31.69], [5.39, 9.49, 31.72], [5.2, 6.42, 30.94], [3.26, 0.82, 30.71], [1.45, 2.39, 30.49], [1.78, 8.27, 30.54], [2.77, 4.41, 29.6], [3.46, 17.49, 43.02], [1.75, 15.89, 42.45], [5.4, 11.73, 42.1], [3.41, 19.65, 41.87], [0.84, 19.66, 42.04], [5.34, 14.26, 42.23], [5.24, 17.43, 41.4], [1.83, 13.32, 41.08], [3.49, 11.67, 40.6], [3.69, 15.32, 40.7], [1.67, 10.19, 39.8], [1.66, 16.67, 39.86], [3.46, 18.2, 39.41], [5.4, 12.24, 39.12], [1.73, 14.54, 38.55], [4.52, 14.51, 38.54], [5.29, 19.49, 38.49], [5.41, 16.8, 37.97], [3.53, 10.74, 37.69], [1.67, 12.27, 37.35], [1.83, 18.75, 37.26], [3.49, 13.66, 36.42], [3.64, 17.37, 36.33], [1.78, 15.84, 35.99], [5.35, 11.7, 35.71], [3.58, 19.6, 35.12], [0.85, 19.61, 35.1], [5.38, 14.54, 35.1], [5.41, 17.33, 34.54], [1.79, 13.18, 34.26], [3.66, 11.67, 33.91], [3.5, 15.44, 33.75], [1.88, 10.27, 33.01], [1.61, 16.85, 32.76], [3.67, 18.22, 32.59], [5.4, 12.09, 32.16], [1.58, 14.5, 31.83], [4.42, 14.36, 31.71], [5.13, 19.87, 31.65], [5.23, 16.6, 30.76], [3.38, 10.64, 30.76], [1.72, 12.43, 30.43], [1.61, 18.65, 30.81], [3.12, 14.72, 29.66]], "relaxed_positions_A": [[2.62, 3.3, 7.98], [1.03, 1.69, 7.38], [4.95, 10.04, 8.22], [4.1, 8.09, 7.7], [0.08, 6.88, 9.11], [4.27, 4.33, 9.26], [5.35, 2.15, 9.49], [4.02, 0.12, 9.71], [3.09, 8.37, 9.98], [1.57, 6.3, 10.88], [2.74, 4.3, 11.08], [1.41, 2.41, 11.39], [2.74, 0.29, 11.88], [4.05, 8.45, 12.42], [0.0, 6.5, 12.71], [4.05, 4.54, 13.0], [0.0, 2.5, 13.53], [4.12, 0.4, 14.01], [2.73, 8.68, 14.34], [1.4, 6.78, 14.67], [2.73, 4.69, 15.15], [1.33, 2.64, 15.67], [2.73, 0.69, 15.96], [4.05, 8.92, 16.25], [0.0, 6.87, 16.78], [4.12, 4.77, 17.26], [0.0, 2.87, 17.59], [4.12, 0.97, 17.92], [2.73, 9.06, 18.4], [1.33, 7.02, 18.93], [2.73, 5.06, 19.22], [1.33, 3.11, 19.5], [2.73, 1.06, 20.03], [4.12, 9.15, 20.51], [0.0, 7.25, 20.84], [4.12, 5.35, 21.17], [0.0, 3.25, 21.65], [4.05, 1.2, 22.18], [2.73, 9.44, 22.47], [1.33, 7.48, 22.76], [2.73, 5.44, 23.28], [1.4, 3.34, 23.76], [2.72, 1.38, 24.11], [4.07, 9.78, 24.44], [5.09, 7.5, 24.62], [3.93, 5.5, 25.48], [5.42, 3.6, 25.71], [4.14, 1.55, 26.05], [2.6, 9.84, 26.54], [1.2, 7.79, 26.64], [2.49, 5.95, 27.25], [1.06, 4.19, 27.81], [2.49, 2.05, 27.84], [4.1, 10.29, 28.48], [-0.01, 8.26, 28.7], [3.38, 6.81, 29.35], [5.34, 13.48, 7.98], [3.76, 11.87, 7.38], [2.23, 20.23, 8.22], [1.38, 18.28, 7.7], [2.81, 17.07, 9.11], [1.55, 14.52, 9.26], [2.62, 12.34, 9.49], [1.3, 10.3, 9.71], [0.37, 18.55, 9.98], [4.29, 16.49, 10.88], [0.02, 14.49, 11.08], [4.13, 12.59, 11.39], [0.01, 10.48, 11.88], [1.33, 18.64, 12.42], [2.73, 16.68, 12.71], [1.33, 14.73, 13.0], [2.73, 12.68, 13.53], [1.4, 10.59, 14.01], [0.0, 18.87, 14.34], [4.12, 16.97, 14.67], [0.0, 14.87, 15.15], [4.05, 12.83, 15.67], [0.0, 10.87, 15.96], [1.33, 19.1, 16.25], [2.73, 17.06, 16.78], [1.4, 14.96, 17.26], [2.73, 13.06, 17.59], [1.4, 11.16, 17.92], [0.0, 19.25, 18.4], [4.05, 17.2, 18.93], [0.0, 15.25, 19.22], [4.05, 13.29, 19.5], [0.0, 11.25, 20.03], [1.4, 19.34, 20.51], [2.73, 17.43, 20.84], [1.4, 15.53, 21.17], [2.73, 13.44, 21.65], [1.33, 11.39, 22.18], [0.0, 19.62, 22.47], [4.05, 17.67, 22.76], [0.0, 15.62, 23.28], [4.12, 13.52, 23.76], [0.01, 11.64, 24.08], [1.29, 19.96, 24.52], [2.87, 18.09, 25.03], [1.56, 15.86, 25.22], [2.75, 13.82, 25.71], [1.28, 11.95, 26.03], [0.38, 20.19, 27.2], [4.41, 18.01, 26.98], [0.13, 16.03, 26.97], [4.21, 14.21, 27.61], [0.23, 12.23, 28.35], [2.26, 20.01, 28.88], [3.39, 17.57, 29.19], [1.29, 16.11, 28.98], [3.42, 7.29, 43.03], [1.71, 5.69, 42.46], [5.36, 1.53, 42.11], [3.37, 9.46, 41.88], [0.81, 9.47, 42.05], [5.3, 4.06, 42.24], [5.2, 7.24, 41.41], [1.79, 3.12, 41.09], [3.45, 1.47, 40.61], [3.65, 5.12, 40.71], [1.63, 0.0, 39.81], [1.62, 6.48, 39.87], [3.42, 8.01, 39.42], [5.36, 2.05, 39.13], [1.7, 4.34, 38.56], [4.48, 4.32, 38.55], [5.25, 9.29, 38.51], [5.37, 6.61, 37.98], [3.5, 0.55, 37.7], [1.63, 2.08, 37.36], [1.79, 8.56, 37.27], [3.45, 3.46, 36.43], [3.6, 7.17, 36.34], [1.74, 5.64, 36.0], [5.31, 1.51, 35.72], [3.58, 9.43, 35.15], [0.83, 9.44, 35.13], [5.3, 4.4, 35.12], [5.33, 7.15, 34.6], [1.65, 3.01, 34.3], [3.52, 1.5, 34.02], [3.38, 5.28, 33.83], [1.76, 0.16, 32.95], [1.54, 6.67, 32.86], [3.56, 8.06, 32.61], [5.19, 2.0, 32.29], [1.44, 4.38, 31.93], [4.22, 4.28, 31.73], [5.37, 9.45, 31.72], [5.18, 6.42, 30.99], [3.28, 0.84, 30.69], [1.44, 2.4, 30.5], [1.76, 8.28, 30.53], [2.91, 4.34, 29.62], [3.42, 17.48, 43.03], [1.71, 15.88, 42.46], [5.36, 11.72, 42.11], [3.37, 19.64, 41.88], [0.81, 19.65, 42.05], [5.3, 14.25, 42.24], [5.2, 17.42, 41.41], [1.79, 13.31, 41.09], [3.45, 11.66, 40.61], [3.65, 15.31, 40.71], [1.63, 10.19, 39.81], [1.62, 16.67, 39.87], [3.42, 18.2, 39.42], [5.36, 12.23, 39.13], [1.7, 14.53, 38.56], [4.48, 14.51, 38.55], [5.25, 19.48, 38.51], [5.37, 16.79, 37.98], [3.5, 10.74, 37.7], [1.63, 12.26, 37.36], [1.79, 18.75, 37.27], [3.45, 13.65, 36.43], [3.6, 17.36, 36.34], [1.74, 15.83, 36.0], [5.31, 11.7, 35.72], [3.52, 19.59, 35.1], [0.84, 19.61, 35.1], [5.34, 14.53, 35.12], [5.35, 17.33, 34.57], [1.73, 13.14, 34.28], [3.64, 11.66, 33.91], [3.46, 15.43, 33.78], [1.87, 10.26, 32.96], [1.57, 16.86, 32.78], [3.63, 18.19, 32.57], [5.39, 12.09, 32.18], [1.56, 14.49, 31.88], [4.44, 14.38, 31.74], [5.1, 19.84, 31.66], [5.23, 16.65, 30.82], [3.41, 10.67, 30.74], [1.7, 12.44, 30.44], [1.62, 18.7, 30.79], [3.11, 14.73, 29.73]], "largest_force_eV_per_A": 0.022}, "notes_on_the_results": {"warnings": ["Alone, the slab of Pd₇Se₄ has rearranged, moving an atom of Pd by 2.3 Å. Its bare levels are that slab's, and the work is measured against it.", "The joined cell is the search's own, and wasn't started again from the lower bare film, so it may not be the lowest. A lower one would have a higher work, and could have another line-up and dipole.", "The comparison with measurements had each search's own bare slabs and joined cell, so it doesn't test a work that is found this way."]}, "run_times": ["structure search with the learned potential PET-MAD and D3 (200 atoms): 906 s on 16 vCPUs (AMD EPYC).", "r²SCAN+rVV10 potentials and edges of a bulk crystal in our DFT code (8 atoms): 5 s on 16 vCPUs (AMD EPYC).", "HSE06 band edges of a bulk crystal in our DFT code (8 atoms): 12 s on 16 vCPUs (AMD EPYC).", "r²SCAN+rVV10 relaxation of a slab in our DFT code, 7 runs (88 to 200 atoms): 219 to 2,048 s each on 16 vCPUs (AMD EPYC).", "r²SCAN+rVV10 single point of a slab in our DFT code, 3 runs (200 atoms): 357 to 537 s each on 60 vCPUs (Intel Xeon).", "r²SCAN+rVV10 single point of a slab in our DFT code, 4 runs (88 to 112 atoms): 132 to 173 s each on 16 vCPUs (AMD EPYC).", "r²SCAN+rVV10 relaxation of the film that starts from the table's slab in our DFT code (88 atoms): 278 s on 16 vCPUs (Intel Xeon).", "r²SCAN+rVV10 single point of the film that starts from the table's slab in our DFT code (88 atoms): 214 s on 16 vCPUs (Intel Xeon).", "HSE06 band edges of Ag₂ZnSnS₄, at listed points and over the zone, in our DFT code (8 atoms): 12 s on 16 vCPUs (AMD EPYC)."]}